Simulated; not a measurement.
{"material": "P6₃/mcm Sc₅Ge₃(0001) on R-3m Ba₂NF(0001)", "family": "metals on semiconductors and insulators", "design": {"substrate": "Ba2NF", "film": "Sc5Ge3", "fit": 1}, "method": "One abrupt interface between two stoichiometric slabs in vacuum, at 0 K, with the film strained to the substrate. Indices are on the axes of each space group's standard setting. Each crystal was relaxed beforehand in r²SCAN+rVV10 in VASP. The learned potential PET-MAD ranked its faces and endings, and with D3 chose the arrangement, and but for magnetic metals and some other magnets set the film's thinning and inner displacements and each slab's far face, which DFT holds as they are. r²SCAN+rVV10 in our DFT code (PAW, 480 eV, dipole correction) relaxed up to 6 Å on each side of the interface, and the same atoms of each slab alone, for up to three pairs of endings. The values are those of the pair with the highest work of separation less the cost of its two cuts, which is the potential's less what the bare slabs gain in DFT. Band edges are those of the unstrained bulk crystals in HSE06, plus any spin–orbit shift from r²SCAN in VASP, lined up by the atoms' potentials in each slab's middle, and followed to the interface along any field there.", "check_against_measurements": {"summary": "The barriers were compared with published measurements on 249 pairs, whatever face was measured and with a pair's two barriers related by its measured gap, and were 0.45 eV off for electrons and 0.53 for holes (root mean square), with the largest misses on wide gaps. Their differences between two substrates under one metal beat predicting none, though for electrons only narrowly without the gaps of over 5 eV, but those between two metals on one substrate didn't: they were 0.44 eV off against 0.38, though 70% of those measured at 0.2 eV or more had the right sign. The works were compared with those of 62 pairs, mostly from liquid drops on ceramics or glass and then raised by 28% (the median by which the solid metals' calculated surface energies exceed their liquids' measured surface tensions), and were 0.76 J/m² too high on average, most of all on nitrides, SiC and diamond, and their differences were worse than predicting none (1.04 against 0.54 J/m²). The dipole is unchecked. Where two metals' barriers were calculated to differ by 0.65 eV or more, the measured difference was typically a third of that, so a ranking of metals is the calculation's, and may not hold in real contacts. The 25 electron barriers that were calculated at 0.6 eV or less, with 1.5 eV or more for holes, were 0.5 eV too low on average. About a fifth of the library was added after this comparison: most of its magnets, ordered alloys and semimetals, every crystal of over 24 atoms, and those with Pr, Nd or a noble gas. Eleven electron barriers with those metals, seven of them Cr's, were then 0.77 eV off, or 0.43 without Cr on BN, which was 2.2 eV too low. Three more were stopped unfinished.", "properties": {"electron barrier": {"bar": "missed, with an error in a change of substrate of 0.63 eV, against a bar of 0.40 and 1.31 for predicting no change", "least_change_taken_as_resolved": "0.65 eV"}, "hole barrier": {"bar": "missed, with an error in a change of substrate of 0.80 eV, against a bar of 0.40 and 1.71 for predicting no change", "least_change_taken_as_resolved": "0.8 eV"}}, "failed": {"a barrier's change between two metals on one substrate": "an error of 0.44 eV, against a bar of 0.40 and 0.38 for predicting no change", "work of separation": "an error in a change of 1.04 J/m², against a bar of 0.45 and 0.54 for predicting no change"}}, "known_limit": "Against measurements of liquid metals on crystals with a gap, this method's works of separation did worse than predicting no change. They are those of ideal, clean faces, and can be many times the measured ones, above all on diamond, SiC and nitrides. Our DFT code often warns that a k-mesh, which is shifted off Γ, lacks the crystal's symmetry. For 107 bulk crystals with that warning, the HSE06 gaps were within 0.1 eV of VASP's. Its effect on the slabs is untested.", "warnings": ["Nothing tests how far the two crystals would react in time, or whether this interface could be grown. Other faces, endings or oxygen contents can give very different values."], "caution": "Some of these results are doubtful; see the notes after them.", "substrate": {"formula": "Ba2NF", "space_group": "R-3m", "lattice_lengths_A": [3.977, 3.977, 19.709], "face": "(0001)", "cells_in_the_ending": 2, "outer_planes_before_relaxing": "F, Ba₂ at 1.8 Å", "on_the_relaxed_bare_face": "each element's outermost atom lies at a depth of 0.0 Å for F, 1.2 Å for Ba and 2.7 Å for N", "hse06_gap_eV": 1.84, "r2scan_rvv10_gap_without_spin_orbit_coupling_eV": 1.1, "spin_orbit_coupling_included": true, "bare_ionisation_energy_eV": 3.39, "bare_electron_affinity_eV": 1.55}, "film": {"formula": "Sc5Ge3", "space_group": "P6_3/mcm", "lattice_lengths_A": [7.926, 7.926, 5.889], "face": "(0001)", "cells_in_the_ending": 1, "outer_planes_before_relaxing": "Sc₃Ge₃, Sc₂ at 1.5 Å, Sc₃Ge₃ at 2.9 Å", "on_the_relaxed_bare_face": "each element's outermost atom lies at a depth of 0.0 Å for Ge and 0.1 Å for Sc", "note": "The lattice lengths are the unstrained crystal's, and the bare levels the strained film's.", "bare_work_function_eV": 4.21}, "fit": "1 cell of Sc₅Ge₃(0001) on 4 of Ba₂NF(0001), with [2-1-10] along [1-210], in 54.8 Å² and 96 atoms; the film is strained by +0.4% and +0.4% in the plane and +0.0% along its normal", "values": {"electron_barrier_eV": 0.82, "hole_barrier_eV": 1.02, "work_of_separation_J_per_m2": 1.3, "shortest_distance_across_A": 2.03, "interface_dipole_eV": 1.85}, "standard_errors": {"work_of_separation_J_per_m2": 0.06, "electron_barrier_eV": 0.35, "hole_barrier_eV": 0.35, "interface_dipole_eV": 0.4, "shortest_distance_across_A": 0.02}, "definitions": {"electron_barrier_eV": "The substrate's conduction edge less the Fermi level.", "hole_barrier_eV": "The Fermi level less the substrate's valence edge.", "work_of_separation_J_per_m2": "The energy to part the interface into two relaxed slabs, with the film still strained.", "shortest_distance_across_A": "The shortest distance between an atom of the substrate and one of the film.", "interface_dipole_eV": "How far joining raises the film's levels against the substrate's, from where a common vacuum level puts them.", "standard_errors": "Rough allowances for tied endings, a field in a slab, charge in r²SCAN's bands or a semimetal's gap on the k-mesh. They aren't statistical, and leave out the method's own error."}, "search": ["the learned potential PET-MAD, with D3's dispersion, relaxed 32 placings of 3 pairs of endings, and has a work of separation of 1.31 J/m² for this one", "Ba₂NF(0001) is made neutral by a partly filled outer plane, and ends, before relaxing and in 2 cells of its face, in F, Ba₂ at 1.8 Å", "Sc₅Ge₃ ends, before relaxing and in one cell of its face, in Sc₃Ge₃, Sc₂ at 1.5 Å, Sc₃Ge₃ at 2.9 Å"], "other_endings": ["in the same DFT with Sc₅Ge₃ ending in Sc, Sc₃Ge₃ at 1.5 Å, Sc₂ at 2.9 Å (the cut goes through a plane of Sc₂, and leaves it partly filled, with Sc), which ranks 0.09 J/m² behind: electron barrier 0.12 eV, hole barrier 1.72 eV, dipole +1.04 eV and work of separation 1.19 J/m², with a bare work function of 2.71 eV for Sc₅Ge₃ and Sc–N nearest across (its joined cell's furthest atom, of F, moved 1.96 Å; less sure, for charge in r²SCAN's own bands and a rearranged joined cell)", "in the same DFT with Sc₅Ge₃ ending in Sc₂, Sc₃Ge₃ at 1.5 Å, Sc₂ at 2.9 Å, which ranks 0.15 J/m² behind: electron barrier 0.26 eV, hole barrier 1.58 eV, dipole +0.62 eV and work of separation 1.14 J/m², with a bare work function of 2.43 eV for Sc₅Ge₃ and Sc–F nearest across (its joined cell's furthest atom, of F, moved 0.52 Å; less sure, for a field in a slab)", "another pair of endings ties with the first, in this ranking or in the potential's alone, so its values could have come first"], "bonding": "shortest distance across 2.03 Å (Sc–F, the film's atom first); contacts within 1.17 times their covalent radii and 0.7 Å of both atoms' shortest: Sc–F 7.3 per nm² at 2.03–2.22 Å, Ge–Ba 5.5 per nm² at 3.51–3.82 Å", "structure": {"cell_A": [[-7.954, 0.0, 0.0], [3.977, -6.888, 0.0], [0.0, 0.0, 51.2]], "symbols": "F Ba Ba N N Ba Ba F F Ba Ba N N Ba Ba F F Ba Ba N N Ba Ba F F Ba Ba N N Ba Ba F F Ba Ba N N Ba Ba F F Ba Ba N N Ba Ba F F Ba Ba N N Ba Ba F F Ba Ba N N Ba Ba F Sc Sc Sc Sc Sc Ge Ge Ge Sc Sc Sc Sc Sc Ge Ge Ge Sc Sc Sc Sc Sc Ge Ge Ge Sc Sc Sc Sc Sc Ge Ge Ge", "substrate_atoms": 64, "positions_from_the_learned_potential_A": [[-2.01, -1.15, 6.76], [-3.94, -2.28, 8.11], [-0.06, -2.33, 8.02], [-2.0, -3.45, 9.51], [3.97, -6.88, 9.74], [-4.0, -4.6, 11.12], [-1.96, -1.13, 11.08], [0.0, -2.3, 12.98], [-3.98, -2.3, 12.98], [-1.99, -3.44, 14.76], [-0.0, -0.0, 14.76], [-1.99, -1.15, 16.27], [-3.98, -4.59, 16.27], [-3.98, -2.3, 17.77], [0.0, -2.3, 17.77], [0.0, -0.0, 19.55], [-1.99, -3.44, 19.55], [-1.99, -1.15, 21.33], [-3.98, -4.59, 21.33], [-0.0, -2.3, 22.84], [-3.98, -2.3, 22.84], [-1.99, -3.44, 24.34], [-5.97, -3.44, 24.34], [-3.98, -4.59, 26.12], [-1.99, -1.15, 26.12], [0.03, -2.3, 28.04], [-3.95, -2.32, 27.98], [-5.94, -3.43, 29.51], [-2.0, -3.47, 29.54], [-0.01, -4.64, 30.91], [-3.96, -4.63, 31.0], [0.11, -2.35, 32.25], [-0.02, -4.6, 6.76], [-1.95, -5.72, 8.11], [1.93, -5.78, 8.02], [-3.99, -0.0, 9.51], [1.98, -3.44, 9.74], [-5.99, -1.16, 11.12], [0.03, -4.57, 11.08], [1.99, -5.74, 12.98], [-1.99, -5.74, 12.98], [-3.98, -0.0, 14.76], [1.99, -3.44, 14.76], [-0.0, -4.59, 16.27], [-5.97, -1.15, 16.27], [-1.99, -5.74, 17.77], [1.99, -5.74, 17.77], [1.99, -3.44, 19.55], [-3.98, -0.0, 19.55], [-0.0, -4.59, 21.33], [-5.97, -1.15, 21.33], [1.99, -5.74, 22.84], [-1.99, -5.74, 22.84], [0.0, -6.89, 24.34], [-3.98, -6.89, 24.34], [-5.97, -1.15, 26.12], [-0.0, -4.59, 26.12], [2.0, -5.77, 27.98], [-1.98, -5.78, 27.95], [-3.99, -6.86, 29.56], [-3.98, -0.01, 29.33], [-1.97, -1.21, 31.05], [-5.91, -1.13, 31.0], [1.43, -4.44, 33.34], [-2.62, -2.05, 44.44], [-2.62, -6.65, 44.44], [-0.58, -4.35, 42.81], [-5.63, -2.68, 42.82], [2.33, -6.03, 42.81], [-3.42, -4.35, 43.17], [-4.21, -0.21, 43.16], [-0.23, -1.61, 43.17], [-2.62, -6.65, 41.56], [-2.62, -2.06, 41.56], [-4.67, -4.36, 40.02], [0.39, -6.03, 40.02], [0.39, -2.69, 40.02], [-1.76, -4.36, 40.09], [-5.04, -1.66, 40.09], [-1.06, -0.16, 40.08], [-2.62, -2.06, 38.6], [-2.62, -6.65, 38.6], [-0.6, -4.35, 37.16], [-5.63, -2.66, 37.17], [2.32, -6.03, 37.2], [-3.51, -4.35, 37.18], [-4.17, -0.15, 37.18], [-0.2, -1.66, 37.15], [-2.62, -6.65, 35.54], [-2.62, -2.07, 35.54], [-4.69, -4.34, 34.52], [0.39, -6.01, 34.52], [0.34, -2.6, 34.24], [-1.78, -4.39, 34.29], [-5.01, -1.65, 34.34], [-1.07, -0.14, 34.4]], "relaxed_positions_A": [[-2.01, -1.15, 6.76], [-3.94, -2.28, 8.11], [-0.06, -2.33, 8.02], [-2.0, -3.45, 9.51], [3.97, -6.88, 9.74], [-4.0, -4.6, 11.12], [-1.96, -1.13, 11.08], [0.0, -2.3, 12.98], [-3.98, -2.3, 12.98], [-1.99, -3.44, 14.76], [0.0, 0.0, 14.76], [-1.99, -1.15, 16.27], [-3.98, -4.59, 16.27], [-3.98, -2.3, 17.77], [0.0, -2.3, 17.77], [0.0, 0.0, 19.55], [-1.99, -3.44, 19.55], [-1.99, -1.15, 21.33], [-3.98, -4.59, 21.33], [0.0, -2.3, 22.84], [-3.98, -2.3, 22.84], [-1.99, -3.44, 24.34], [-5.97, -3.44, 24.34], [-3.98, -4.59, 26.12], [-1.99, -1.15, 26.12], [0.02, -2.31, 27.98], [-3.95, -2.33, 27.92], [-5.95, -3.43, 29.45], [-1.98, -3.49, 29.48], [0.01, -4.65, 30.86], [-3.96, -4.64, 30.93], [0.13, -2.35, 32.18], [-0.02, -4.6, 6.76], [-1.95, -5.72, 8.11], [1.93, -5.78, 8.02], [-3.99, -0.0, 9.51], [1.98, -3.44, 9.74], [-5.99, -1.16, 11.12], [0.03, -4.57, 11.08], [1.99, -5.74, 12.98], [-1.99, -5.74, 12.98], [-3.98, 0.0, 14.76], [1.99, -3.44, 14.76], [0.0, -4.59, 16.27], [-5.97, -1.15, 16.27], [-1.99, -5.74, 17.77], [1.99, -5.74, 17.77], [1.99, -3.44, 19.55], [-3.98, 0.0, 19.55], [0.0, -4.59, 21.33], [-5.97, -1.15, 21.33], [1.99, -5.74, 22.84], [-1.99, -5.74, 22.84], [0.0, -6.89, 24.34], [-3.98, -6.89, 24.34], [-5.97, -1.15, 26.12], [0.0, -4.59, 26.12], [2.01, -5.79, 27.92], [-1.97, -5.78, 27.88], [-4.0, -6.88, 29.5], [-3.97, -0.02, 29.25], [-1.98, -1.23, 31.02], [-5.91, -1.12, 30.93], [1.4, -4.4, 33.33], [-2.63, -2.04, 44.45], [-2.63, -6.64, 44.45], [-0.58, -4.34, 42.82], [-5.63, -2.66, 42.82], [2.32, -6.02, 42.82], [-3.42, -4.34, 43.18], [-4.21, -0.2, 43.17], [-0.24, -1.59, 43.17], [-2.63, -6.64, 41.56], [-2.63, -2.05, 41.56], [-4.68, -4.34, 40.03], [0.39, -6.01, 40.03], [0.39, -2.67, 40.03], [-1.76, -4.34, 40.09], [-5.05, -1.65, 40.1], [-1.07, -0.15, 40.09], [-2.61, -2.04, 38.6], [-2.62, -6.64, 38.6], [-0.58, -4.33, 37.14], [-5.64, -2.65, 37.16], [2.32, -6.01, 37.18], [-3.48, -4.33, 37.17], [-4.19, -0.16, 37.15], [-0.22, -1.62, 37.13], [-2.63, -6.63, 35.49], [-2.61, -2.06, 35.5], [-4.73, -4.32, 34.49], [0.4, -5.97, 34.47], [0.36, -2.63, 34.18], [-1.81, -4.37, 34.21], [-5.0, -1.63, 34.28], [-1.07, -0.13, 34.32]], "largest_force_eV_per_A": 0.02}, "notes_on_the_results": {"warnings": ["Ba₂NF's bare levels, and so the dipole, are those of its partly filled plane, and may be far from a real surface's. So may the line-up, where the crystals hardly bond.", "The joined cell has rearranged, moving an atom of F in Ba₂NF by 1.6 Å, and another search could end elsewhere."]}, "run_times": ["structure search with the learned potential PET-MAD and D3 (96 atoms): 252 s on 16 vCPUs (AMD EPYC).", "r²SCAN+rVV10 potentials and edges of a bulk crystal in our DFT code (4 atoms): 5 s on 16 vCPUs (AMD EPYC).", "HSE06 band edges of a bulk crystal in our DFT code (4 atoms): 5 s on 16 vCPUs (AMD EPYC).", "r²SCAN+rVV10 relaxation of a slab in our DFT code, 7 runs (32 to 96 atoms): 39 to 411 s each on 16 vCPUs (AMD EPYC, Intel Xeon).", "r²SCAN+rVV10 single point of a slab in our DFT code, 3 runs (96 atoms): 211 to 239 s each on 60 vCPUs (AMD EPYC, Intel Xeon).", "r²SCAN+rVV10 single point of a slab in our DFT code, 4 runs (32 to 64 atoms): 41 to 101 s each on 16 vCPUs (AMD EPYC, Intel Xeon)."]}